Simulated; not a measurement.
{"series": "Thermal ALD on tetragonal MoSi₂(110) from MoCl5", "what_changes": "the co-reactant", "about": "These values are gathered from the members' own records, and the series may have further members that aren't given here. A pair of members is compared in the methods that have both. The methods disagree on it if two put it in opposite orders, each by more than any stated margin, and it's otherwise too close to tell if one is within that margin. Signs are counted likewise. A percentage is null where the mean size is within the margin. Agreement between methods doesn't show that they're right.", "quantities": [{"quantity": "the lowest temperature at which the film grows, limited or not, in K", "methods_and_checks": ["Our own mean-field simulations of thermal ALD on one face of the film, every 25 °C from 50 to 650 °C, with rate constants from plane-wave DFT: rev-vdW-DF2's structures and vibrations, and each functional's single points. Doses are 10 Pa of the precursor for 2 s and 100 Pa of each co-reactant for 10 s. optB88-vdW is close kin to rev-vdW-DF2, and RPBE has no dispersion, which can give a molecule a false barrier to landing. The model has only the film's own surface and buries free carbon only where a quantity says so, so it can miss the decomposition that ends a real window. It assumes that by-products never return, so that an uphill cycle can run, that a dose of Si or B limits itself, and that just one layer of a compound film can react in a cycle, and mixes freely. It also assumes that H and a co-reactant's own species don't crowd the precursor's, though in DFT's layers they do. Many windows rest on that, so a note gives rev-vdW-DF2's value with shared crowding where it differs. Each cycle has its own list of steps, whose choice can change a carbon-bearing precursor's growth hundreds of times, and decide whether there is any. A full layer can jam, since a step's products need their whole size in it, which can give a false lack of growth. Growth can be very sensitive to those sizes: making one residue 7% smaller cut one cycle's a hundredfold, and giving fragments that differ only in H their own sizes, in place of one, moved some onsets by over 200 K, in several functionals alike. Growth counts as the film's where it's near its composition, the precursor doesn't go on depositing with its residues, and no one foreign solid stays favoured, with over one atom a nm² of its foreign elements on the face, through all the doses (in unlimited growth, the precursor's) of the last cycle, or of most of the last ones where they swing. One usually is after some dose, so a real film may be impure. Growth doesn't count as self-limited where a longer dose of the precursor, or of a co-reactant with Al or Zn, was found to raise the deposit steeply, to several layers. All four functionals put every checked deposition from a halide, a carbonyl or RuO4 too far uphill, by about half of its enthalpy's mean size, so a lack of growth, or etching, may be false even where they agree. This model missed our pass mark against published processes (70% of each outcome right, and temperatures within 50 K, better than guessing their median and 75% in order). So did an earlier version, whose cases guided its changes. It ran at its own doses, on flat faces, and is fitted to no case, but wasn't built blind to any. Growth counted, self-limited or not, at any temperature that the paper tried, unless one foreign solid stayed favoured. The figures are rev-vdW-DF2's. Its new cases are too few for a pass. Of 6 processes that grew the metal, it grew it in 3, but all of those are just old cases with one more dose. In 6 that grew an oxide or a nitride, it grew no metal, but nothing else either. For 7 precursors, its temperatures of decomposition were a mean 219 K from the published ones (42% of the absolute temperature; +162 K with its sign), or 120 K (23%; +40 K) if their carbon can become graphite, against 85 K for guessing their median. Many of the published ones are only upper bounds, and one is disputed. On the old cases, which are no test of the changes, it grew the metal in 19 of the 24 that did (RPBE in 4, and rev-vdW-DF2 in 2 if every adsorbate crowds every other), and wrongly in 3 of the 11 that didn't. It was off by 78 K (16%; +58 K) in 18 lowest reported temperatures of growth, against 47 K for guessing, and by 267 K (50%; +255 K) in 8 of decomposition, or 126 K (24%; +37 K) with graphite, against 86 K. Temperatures outside 50 to 650 °C count as those ends, and without graphite 9 of the 15 precursors didn't decompose below 650 °C. Most of the processes that grew the metal burn the ligands of Ru, Rh or Ir, and none confirms the model's growth from a chloride, or of a silicide or an aluminide. The model also missed our pass mark on published processes for Co, Cu, Ni, Pt, W and four nitrides, with no silicide or aluminide among them. They were listed beforehand, but the model was then changed after runs on closely related cycles, and a few weren't calculated. In rev-vdW-DF2 it grew the metal in 13 of 15 that did (7 if every adsorbate crowds every other, and 4 in RPBE), though two of those were only a Cu precursor's own decomposition. The count stayed at 13 until more of nitrogen's steps were added, which made it 14, but that came after these results had been seen, so the gain is no test. It grew the metal in just 2 of 12 more that had been set aside as poorer tests. It grew a conducting nitride in 2 of 10 that did, and only from 450 °C. Of 28 that gave an oxide, another nitride or nothing, it wrongly grew the conductor in 11 (4 with that crowding), and nothing in 14. With O₂ or O₃ as the only co-reactant, all 12 processes of Co, Cu, Ni and W really gave oxides, but it gave the metal in 7. It was off by a mean 122 K (23% of the absolute temperature; +89 K with its sign) in 11 lowest reported temperatures of growth, most of all on the nitrides, against 79 K for guessing their median. In 11 temperatures of decomposition, many only bounds and none on Cu or Ni, it was off by 264 K (51%; +264 K), or 135 K (26%; +84 K) with graphite, against 66 K. Those figures count as 650 °C the 2 that didn't grow below that, and the 7 that didn't decompose (1 with graphite)."], "members": [{"member": "Si2Cl6 and then H2", "note": "None up to 923 K in RPBE. With shared crowding, 548 K. At 350 °C rev-vdW-DF2 favours solid MoCl2 after MoCl5, by 0.47 eV an atom. The model keeps such atoms on top, for another dose to remove, so a real film may be less pure, or that solid. MoCl4 leaves as fast as its vapour pressure in the model allows at 50 to 75 °C in optB88-vdW. That rate is an upper bound, and the pressure can be several powers of ten off, so any etching, onset or end of growth there is unsure. Up to 400 °C the film is etched as MoCl4 in only some functionals (350 to 400 °C in RPBE), so that may be their error. In rev-vdW-DF2 at 100 to 400 °C a dose converts or removes nearly all of the main solid in the one layer within reach, so with a deeper reach it might go on.", "rev-vdW-DF2": 573.0, "r²SCAN+rVV10": 748.0, "optB88-vdW": 573.0}, {"member": "Si2H6", "note": "None up to 923 K in RPBE. With shared crowding, 473 K. At 375 °C rev-vdW-DF2 favours solid MoCl2 after MoCl5, by 0.45 eV an atom. The model keeps such atoms on top, for another dose to remove, so a real film may be less pure, or that solid. MoCl4 leaves as fast as its vapour pressure in the model allows at 50 to 75 °C in optB88-vdW. That rate is an upper bound, and the pressure can be several powers of ten off, so any etching, onset or end of growth there is unsure. Up to 400 °C the film is etched as MoCl4 in only some functionals (375 to 400 °C in RPBE), so that may be their error. In rev-vdW-DF2 at 100 to 400 °C a dose converts or removes nearly all of the main solid in the one layer within reach, so with a deeper reach it might go on.", "rev-vdW-DF2": 598.0, "r²SCAN+rVV10": 748.0, "optB88-vdW": 573.0}, {"member": "Si3H8", "note": "None up to 923 K in RPBE. With shared crowding, 473 K. At 375 °C rev-vdW-DF2 favours solid MoCl2 after MoCl5, by 0.45 eV an atom. The model keeps such atoms on top, for another dose to remove, so a real film may be less pure, or that solid. MoCl4 leaves as fast as its vapour pressure in the model allows at 50 to 75 °C in optB88-vdW. That rate is an upper bound, and the pressure can be several powers of ten off, so any etching, onset or end of growth there is unsure. Up to 400 °C the film is etched as MoCl4 in only some functionals (375 to 400 °C in RPBE), so that may be their error. In rev-vdW-DF2 at 100 to 400 °C a dose converts or removes nearly all of the main solid in the one layer within reach, so with a deeper reach it might go on.", "rev-vdW-DF2": 598.0, "r²SCAN+rVV10": 748.0, "optB88-vdW": 598.0}, {"member": "SiCl4 and then H2", "note": "None up to 923 K in rev-vdW-DF2, r²SCAN+rVV10, optB88-vdW and RPBE. Up to 400 °C the film is etched as MoCl4 in only some functionals (350 to 400 °C in RPBE), so that may be their error. In rev-vdW-DF2 at 200 °C a dose converts or removes nearly all of the main solid in the one layer within reach, so with a deeper reach it might go on."}, {"member": "SiH2I2", "note": "None up to 923 K in RPBE. With shared crowding, 523 K. At 375 °C rev-vdW-DF2 favours solid MoCl2 after MoCl5, by 0.45 eV an atom. The model keeps such atoms on top, for another dose to remove, so a real film may be less pure, or that solid. MoCl4 leaves as fast as its vapour pressure in the model allows at 50 to 75 °C in optB88-vdW. That rate is an upper bound, and the pressure can be several powers of ten off, so any etching, onset or end of growth there is unsure. Up to 400 °C the film is etched as MoCl4 in only some functionals (375 to 400 °C in RPBE), so that may be their error. In rev-vdW-DF2 at 100 to 400 °C a dose converts or removes nearly all of the main solid in the one layer within reach, so with a deeper reach it might go on.", "rev-vdW-DF2": 623.0, "r²SCAN+rVV10": 748.0, "optB88-vdW": 598.0}, {"member": "SiH3CH3", "note": "None up to 923 K in rev-vdW-DF2, r²SCAN+rVV10, optB88-vdW and RPBE. With shared crowding, 548 K. MoCl4 leaves as fast as its vapour pressure in the model allows at 75 °C in optB88-vdW. That rate is an upper bound, and the pressure can be several powers of ten off, so any etching, onset or end of growth there is unsure. In rev-vdW-DF2 at 275 to 300 and 400 °C a dose converts or removes nearly all of the main solid in the one layer within reach, so with a deeper reach it might go on."}, {"member": "SiH3Cl", "note": "None up to 923 K in RPBE. With shared crowding, 673 K. At 375 °C rev-vdW-DF2 favours solid MoCl2 after MoCl5, by 0.45 eV an atom. The model keeps such atoms on top, for another dose to remove, so a real film may be less pure, or that solid. MoCl4 leaves as fast as its vapour pressure in the model allows at 50 to 75 °C in optB88-vdW. That rate is an upper bound, and the pressure can be several powers of ten off, so any etching, onset or end of growth there is unsure. Up to 400 °C the film is etched as MoCl4 in only some functionals (375 to 400 °C in RPBE), so that may be their error. In rev-vdW-DF2 at 100 to 400 °C a dose converts or removes nearly all of the main solid in the one layer within reach, so with a deeper reach it might go on.", "rev-vdW-DF2": 598.0, "r²SCAN+rVV10": 748.0, "optB88-vdW": 598.0}, {"member": "SiH3N(CH3)2", "note": "None up to 923 K in rev-vdW-DF2, r²SCAN+rVV10, optB88-vdW and RPBE. With shared crowding, 573 K. The cycles already deposit from 673 K in rev-vdW-DF2 (solid C), 773 K in r²SCAN+rVV10 (solid C) and 698 K in optB88-vdW (solid C), and only the favouring of that solid keeps this from counting. How much of it would form wasn't calculated. MoCl4 leaves as fast as its vapour pressure in the model allows at 75 °C in optB88-vdW. That rate is an upper bound, and the pressure can be several powers of ten off, so any etching, onset or end of growth there is unsure. Up to 400 °C the film is etched as MoCl4 in only some functionals (375 to 400 °C in RPBE), so that may be their error. In rev-vdW-DF2 at 100 to 400 °C a dose converts or removes nearly all of the main solid in the one layer within reach, so with a deeper reach it might go on."}, {"member": "SiH4", "note": "None up to 923 K in RPBE. With shared crowding, 473 K. At 350 °C rev-vdW-DF2 favours solid MoCl2 after MoCl5, by 0.47 eV an atom. The model keeps such atoms on top, for another dose to remove, so a real film may be less pure, or that solid. MoCl4 leaves as fast as its vapour pressure in the model allows at 50 to 75 °C in optB88-vdW. That rate is an upper bound, and the pressure can be several powers of ten off, so any etching, onset or end of growth there is unsure. Up to 400 °C the film is etched as MoCl4 in only some functionals (375 to 400 °C in RPBE), so that may be their error. In rev-vdW-DF2 at 100 to 400 °C a dose converts or removes nearly all of the main solid in the one layer within reach, so with a deeper reach it might go on.", "rev-vdW-DF2": 548.0, "r²SCAN+rVV10": 748.0, "optB88-vdW": 523.0}, {"member": "SiH4 and then H2", "note": "None up to 923 K in RPBE. With shared crowding, 473 K. At 325 °C rev-vdW-DF2 favours solid MoCl2 after MoCl5, by 0.48 eV an atom. The model keeps such atoms on top, for another dose to remove, so a real film may be less pure, or that solid. MoCl4 leaves as fast as its vapour pressure in the model allows at 50 to 75 °C in optB88-vdW. That rate is an upper bound, and the pressure can be several powers of ten off, so any etching, onset or end of growth there is unsure. Up to 400 °C the film is etched as MoCl4 in only some functionals (375 to 400 °C in RPBE), so that may be their error. In rev-vdW-DF2 at 100 to 400 °C a dose converts or removes nearly all of the main solid in the one layer within reach, so with a deeper reach it might go on.", "rev-vdW-DF2": 423.0, "r²SCAN+rVV10": 748.0, "optB88-vdW": 523.0}, {"member": "SiHCl3 and then H2", "note": "None up to 923 K in RPBE. With shared crowding, 548 K. At 350 °C rev-vdW-DF2 favours solid MoCl2 after MoCl5, by 0.47 eV an atom. The model keeps such atoms on top, for another dose to remove, so a real film may be less pure, or that solid. MoCl4 leaves as fast as its vapour pressure in the model allows at 50 to 75 °C in optB88-vdW. That rate is an upper bound, and the pressure can be several powers of ten off, so any etching, onset or end of growth there is unsure. Up to 400 °C the film is etched as MoCl4 in only some functionals (350 to 400 °C in RPBE), so that may be their error. In rev-vdW-DF2 at 100 to 400 °C a dose converts or removes nearly all of the main solid in the one layer within reach, so with a deeper reach it might go on.", "rev-vdW-DF2": 573.0, "r²SCAN+rVV10": 748.0, "optB88-vdW": 573.0}], "agreement": {"margin": 25.0, "all methods": {"on_each_member's_sign": {"agree": 8, "disagree": 0}, "on_each_pair's_order": {"agree": 0, "disagree": 0, "too_close_to_tell": 28}}, "r²SCAN+rVV10 against rev-vdW-DF2": {"on_each_member's_sign": {"agree": 8, "disagree": 0}, "on_each_pair's_order": {"agree": 0, "disagree": 0, "too_close_to_tell": 28}, "mean_difference": 181.0, "mean_absolute_difference_as_percent_of_the_mean_size": 32.0, "mean_absolute_difference_in_changes_between_members_as_percent_of_their_mean_size": 100.0}, "optB88-vdW against rev-vdW-DF2": {"on_each_member's_sign": {"agree": 8, "disagree": 0}, "on_each_pair's_order": {"agree": 10, "disagree": 0, "too_close_to_tell": 18}, "mean_difference": 3.12, "mean_absolute_difference_as_percent_of_the_mean_size": 3.9, "mean_absolute_difference_in_changes_between_members_as_percent_of_their_mean_size": 61.4}}}, {"quantity": "the width of the film's window of self-limited growth up to 400 °C, in K (25 for each temperature in it)", "methods_and_checks": ["Our own mean-field simulations of thermal ALD on one face of the film, every 25 °C from 50 to 650 °C, with rate constants from plane-wave DFT: rev-vdW-DF2's structures and vibrations, and each functional's single points. Doses are 10 Pa of the precursor for 2 s and 100 Pa of each co-reactant for 10 s. optB88-vdW is close kin to rev-vdW-DF2, and RPBE has no dispersion, which can give a molecule a false barrier to landing. The model has only the film's own surface and buries free carbon only where a quantity says so, so it can miss the decomposition that ends a real window. It assumes that by-products never return, so that an uphill cycle can run, that a dose of Si or B limits itself, and that just one layer of a compound film can react in a cycle, and mixes freely. It also assumes that H and a co-reactant's own species don't crowd the precursor's, though in DFT's layers they do. Many windows rest on that, so a note gives rev-vdW-DF2's value with shared crowding where it differs. Each cycle has its own list of steps, whose choice can change a carbon-bearing precursor's growth hundreds of times, and decide whether there is any. A full layer can jam, since a step's products need their whole size in it, which can give a false lack of growth. Growth can be very sensitive to those sizes: making one residue 7% smaller cut one cycle's a hundredfold, and giving fragments that differ only in H their own sizes, in place of one, moved some onsets by over 200 K, in several functionals alike. Growth counts as the film's where it's near its composition, the precursor doesn't go on depositing with its residues, and no one foreign solid stays favoured, with over one atom a nm² of its foreign elements on the face, through all the doses (in unlimited growth, the precursor's) of the last cycle, or of most of the last ones where they swing. One usually is after some dose, so a real film may be impure. Growth doesn't count as self-limited where a longer dose of the precursor, or of a co-reactant with Al or Zn, was found to raise the deposit steeply, to several layers. All four functionals put every checked deposition from a halide, a carbonyl or RuO4 too far uphill, by about half of its enthalpy's mean size, so a lack of growth, or etching, may be false even where they agree. This model missed our pass mark against published processes (70% of each outcome right, and temperatures within 50 K, better than guessing their median and 75% in order). So did an earlier version, whose cases guided its changes. It ran at its own doses, on flat faces, and is fitted to no case, but wasn't built blind to any. Growth counted, self-limited or not, at any temperature that the paper tried, unless one foreign solid stayed favoured. The figures are rev-vdW-DF2's. Its new cases are too few for a pass. Of 6 processes that grew the metal, it grew it in 3, but all of those are just old cases with one more dose. In 6 that grew an oxide or a nitride, it grew no metal, but nothing else either. For 7 precursors, its temperatures of decomposition were a mean 219 K from the published ones (42% of the absolute temperature; +162 K with its sign), or 120 K (23%; +40 K) if their carbon can become graphite, against 85 K for guessing their median. Many of the published ones are only upper bounds, and one is disputed. On the old cases, which are no test of the changes, it grew the metal in 19 of the 24 that did (RPBE in 4, and rev-vdW-DF2 in 2 if every adsorbate crowds every other), and wrongly in 3 of the 11 that didn't. It was off by 78 K (16%; +58 K) in 18 lowest reported temperatures of growth, against 47 K for guessing, and by 267 K (50%; +255 K) in 8 of decomposition, or 126 K (24%; +37 K) with graphite, against 86 K. Temperatures outside 50 to 650 °C count as those ends, and without graphite 9 of the 15 precursors didn't decompose below 650 °C. Most of the processes that grew the metal burn the ligands of Ru, Rh or Ir, and none confirms the model's growth from a chloride, or of a silicide or an aluminide. The model also missed our pass mark on published processes for Co, Cu, Ni, Pt, W and four nitrides, with no silicide or aluminide among them. They were listed beforehand, but the model was then changed after runs on closely related cycles, and a few weren't calculated. In rev-vdW-DF2 it grew the metal in 13 of 15 that did (7 if every adsorbate crowds every other, and 4 in RPBE), though two of those were only a Cu precursor's own decomposition. The count stayed at 13 until more of nitrogen's steps were added, which made it 14, but that came after these results had been seen, so the gain is no test. It grew the metal in just 2 of 12 more that had been set aside as poorer tests. It grew a conducting nitride in 2 of 10 that did, and only from 450 °C. Of 28 that gave an oxide, another nitride or nothing, it wrongly grew the conductor in 11 (4 with that crowding), and nothing in 14. With O₂ or O₃ as the only co-reactant, all 12 processes of Co, Cu, Ni and W really gave oxides, but it gave the metal in 7. It was off by a mean 122 K (23% of the absolute temperature; +89 K with its sign) in 11 lowest reported temperatures of growth, most of all on the nitrides, against 79 K for guessing their median. In 11 temperatures of decomposition, many only bounds and none on Cu or Ni, it was off by 264 K (51%; +264 K), or 135 K (26%; +84 K) with graphite, against 66 K. Those figures count as 650 °C the 2 that didn't grow below that, and the 7 that didn't decompose (1 with graphite)."], "members": [{"member": "Si2Cl6 and then H2", "note": "With shared crowding, 100 K. At 350 °C rev-vdW-DF2 favours solid MoCl2 after MoCl5, by 0.47 eV an atom. The model keeps such atoms on top, for another dose to remove, so a real film may be less pure, or that solid. MoCl4 leaves as fast as its vapour pressure in the model allows at 50 to 75 °C in optB88-vdW. That rate is an upper bound, and the pressure can be several powers of ten off, so any etching, onset or end of growth there is unsure. Up to 400 °C the film is etched as MoCl4 in only some functionals (350 to 400 °C in RPBE), so that may be their error. In rev-vdW-DF2 at 100 to 400 °C a dose converts or removes nearly all of the main solid in the one layer within reach, so with a deeper reach it might go on.", "rev-vdW-DF2": 125.0, "r²SCAN+rVV10": 0.0, "optB88-vdW": 125.0, "RPBE": 0.0}, {"member": "Si2H6", "note": "With shared crowding, 225 K. At 375 °C rev-vdW-DF2 favours solid MoCl2 after MoCl5, by 0.45 eV an atom. The model keeps such atoms on top, for another dose to remove, so a real film may be less pure, or that solid. MoCl4 leaves as fast as its vapour pressure in the model allows at 50 to 75 °C in optB88-vdW. That rate is an upper bound, and the pressure can be several powers of ten off, so any etching, onset or end of growth there is unsure. Up to 400 °C the film is etched as MoCl4 in only some functionals (375 to 400 °C in RPBE), so that may be their error. In rev-vdW-DF2 at 100 to 400 °C a dose converts or removes nearly all of the main solid in the one layer within reach, so with a deeper reach it might go on.", "rev-vdW-DF2": 100.0, "r²SCAN+rVV10": 0.0, "optB88-vdW": 125.0, "RPBE": 0.0}, {"member": "Si3H8", "note": "With shared crowding, 225 K. At 375 °C rev-vdW-DF2 favours solid MoCl2 after MoCl5, by 0.45 eV an atom. The model keeps such atoms on top, for another dose to remove, so a real film may be less pure, or that solid. MoCl4 leaves as fast as its vapour pressure in the model allows at 50 to 75 °C in optB88-vdW. That rate is an upper bound, and the pressure can be several powers of ten off, so any etching, onset or end of growth there is unsure. Up to 400 °C the film is etched as MoCl4 in only some functionals (375 to 400 °C in RPBE), so that may be their error. In rev-vdW-DF2 at 100 to 400 °C a dose converts or removes nearly all of the main solid in the one layer within reach, so with a deeper reach it might go on.", "rev-vdW-DF2": 100.0, "r²SCAN+rVV10": 0.0, "optB88-vdW": 100.0, "RPBE": 0.0}, {"member": "SiCl4 and then H2", "note": "Up to 400 °C the film is etched as MoCl4 in only some functionals (350 to 400 °C in RPBE), so that may be their error. In rev-vdW-DF2 at 200 °C a dose converts or removes nearly all of the main solid in the one layer within reach, so with a deeper reach it might go on.", "rev-vdW-DF2": 0.0, "r²SCAN+rVV10": 0.0, "optB88-vdW": 0.0, "RPBE": 0.0}, {"member": "SiH2I2", "note": "With shared crowding, 175 K. At 375 °C rev-vdW-DF2 favours solid MoCl2 after MoCl5, by 0.45 eV an atom. The model keeps such atoms on top, for another dose to remove, so a real film may be less pure, or that solid. MoCl4 leaves as fast as its vapour pressure in the model allows at 50 to 75 °C in optB88-vdW. That rate is an upper bound, and the pressure can be several powers of ten off, so any etching, onset or end of growth there is unsure. Up to 400 °C the film is etched as MoCl4 in only some functionals (375 to 400 °C in RPBE), so that may be their error. In rev-vdW-DF2 at 100 to 400 °C a dose converts or removes nearly all of the main solid in the one layer within reach, so with a deeper reach it might go on.", "rev-vdW-DF2": 75.0, "r²SCAN+rVV10": 0.0, "optB88-vdW": 100.0, "RPBE": 0.0}, {"member": "SiH3CH3", "note": "With shared crowding, 100 K. MoCl4 leaves as fast as its vapour pressure in the model allows at 75 °C in optB88-vdW. That rate is an upper bound, and the pressure can be several powers of ten off, so any etching, onset or end of growth there is unsure. In rev-vdW-DF2 at 275 to 300 and 400 °C a dose converts or removes nearly all of the main solid in the one layer within reach, so with a deeper reach it might go on.", "rev-vdW-DF2": 0.0, "r²SCAN+rVV10": 0.0, "optB88-vdW": 0.0, "RPBE": 0.0}, {"member": "SiH3Cl", "note": "With shared crowding, 25 K. At 375 °C rev-vdW-DF2 favours solid MoCl2 after MoCl5, by 0.45 eV an atom. The model keeps such atoms on top, for another dose to remove, so a real film may be less pure, or that solid. MoCl4 leaves as fast as its vapour pressure in the model allows at 50 to 75 °C in optB88-vdW. That rate is an upper bound, and the pressure can be several powers of ten off, so any etching, onset or end of growth there is unsure. Up to 400 °C the film is etched as MoCl4 in only some functionals (375 to 400 °C in RPBE), so that may be their error. In rev-vdW-DF2 at 100 to 400 °C a dose converts or removes nearly all of the main solid in the one layer within reach, so with a deeper reach it might go on.", "rev-vdW-DF2": 100.0, "r²SCAN+rVV10": 0.0, "optB88-vdW": 100.0, "RPBE": 0.0}, {"member": "SiH3N(CH3)2", "note": "With shared crowding, 25 K. MoCl4 leaves as fast as its vapour pressure in the model allows at 75 °C in optB88-vdW. That rate is an upper bound, and the pressure can be several powers of ten off, so any etching, onset or end of growth there is unsure. Up to 400 °C the film is etched as MoCl4 in only some functionals (375 to 400 °C in RPBE), so that may be their error. In rev-vdW-DF2 at 100 to 400 °C a dose converts or removes nearly all of the main solid in the one layer within reach, so with a deeper reach it might go on.", "rev-vdW-DF2": 0.0, "r²SCAN+rVV10": 0.0, "optB88-vdW": 0.0, "RPBE": 0.0}, {"member": "SiH4", "note": "With shared crowding, 225 K. At 350 °C rev-vdW-DF2 favours solid MoCl2 after MoCl5, by 0.47 eV an atom. The model keeps such atoms on top, for another dose to remove, so a real film may be less pure, or that solid. MoCl4 leaves as fast as its vapour pressure in the model allows at 50 to 75 °C in optB88-vdW. That rate is an upper bound, and the pressure can be several powers of ten off, so any etching, onset or end of growth there is unsure. Up to 400 °C the film is etched as MoCl4 in only some functionals (375 to 400 °C in RPBE), so that may be their error. In rev-vdW-DF2 at 100 to 400 °C a dose converts or removes nearly all of the main solid in the one layer within reach, so with a deeper reach it might go on.", "rev-vdW-DF2": 150.0, "r²SCAN+rVV10": 0.0, "optB88-vdW": 175.0, "RPBE": 0.0}, {"member": "SiH4 and then H2", "note": "With shared crowding, 225 K. At 325 °C rev-vdW-DF2 favours solid MoCl2 after MoCl5, by 0.48 eV an atom. The model keeps such atoms on top, for another dose to remove, so a real film may be less pure, or that solid. MoCl4 leaves as fast as its vapour pressure in the model allows at 50 to 75 °C in optB88-vdW. That rate is an upper bound, and the pressure can be several powers of ten off, so any etching, onset or end of growth there is unsure. Up to 400 °C the film is etched as MoCl4 in only some functionals (375 to 400 °C in RPBE), so that may be their error. In rev-vdW-DF2 at 100 to 400 °C a dose converts or removes nearly all of the main solid in the one layer within reach, so with a deeper reach it might go on.", "rev-vdW-DF2": 175.0, "r²SCAN+rVV10": 0.0, "optB88-vdW": 175.0, "RPBE": 0.0}, {"member": "SiHCl3 and then H2", "note": "With shared crowding, 150 K. At 350 °C rev-vdW-DF2 favours solid MoCl2 after MoCl5, by 0.47 eV an atom. The model keeps such atoms on top, for another dose to remove, so a real film may be less pure, or that solid. MoCl4 leaves as fast as its vapour pressure in the model allows at 50 to 75 °C in optB88-vdW. That rate is an upper bound, and the pressure can be several powers of ten off, so any etching, onset or end of growth there is unsure. Up to 400 °C the film is etched as MoCl4 in only some functionals (350 to 400 °C in RPBE), so that may be their error. In rev-vdW-DF2 at 100 to 400 °C a dose converts or removes nearly all of the main solid in the one layer within reach, so with a deeper reach it might go on.", "rev-vdW-DF2": 125.0, "r²SCAN+rVV10": 0.0, "optB88-vdW": 125.0, "RPBE": 0.0}], "agreement": {"margin": 25.0, "all methods but RPBE": {"on_each_member's_sign": {"agree": 0, "disagree": 0, "too_close_to_tell": 11}, "on_each_pair's_order": {"agree": 0, "disagree": 0, "too_close_to_tell": 55}}, "all methods": {"on_each_member's_sign": {"agree": 0, "disagree": 0, "too_close_to_tell": 11}, "on_each_pair's_order": {"agree": 0, "disagree": 0, "too_close_to_tell": 55}}, "r²SCAN+rVV10 against rev-vdW-DF2": {"on_each_member's_sign": {"agree": 0, "disagree": 0, "too_close_to_tell": 11}, "on_each_pair's_order": {"agree": 0, "disagree": 0, "too_close_to_tell": 55}, "mean_difference": -86.4, "mean_absolute_difference_as_percent_of_the_mean_size": 100.0, "mean_absolute_difference_in_changes_between_members_as_percent_of_their_mean_size": 100.0}, "optB88-vdW against rev-vdW-DF2": {"on_each_member's_sign": {"agree": 8, "disagree": 0, "too_close_to_tell": 3}, "on_each_pair's_order": {"agree": 34, "disagree": 0, "too_close_to_tell": 21}, "mean_difference": 6.82, "mean_absolute_difference_as_percent_of_the_mean_size": 7.9, "mean_absolute_difference_in_changes_between_members_as_percent_of_their_mean_size": 15.4}, "RPBE against rev-vdW-DF2": {"on_each_member's_sign": {"agree": 0, "disagree": 0, "too_close_to_tell": 11}, "on_each_pair's_order": {"agree": 0, "disagree": 0, "too_close_to_tell": 55}, "mean_difference": -86.4, "mean_absolute_difference_as_percent_of_the_mean_size": 100.0, "mean_absolute_difference_in_changes_between_members_as_percent_of_their_mean_size": 100.0}}}]}